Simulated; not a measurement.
{"series": "Adsorption of HCl on H-ended (100) faces, beyond DFT", "what_changes": "the semiconductor", "about": "These values are gathered from the members' own records, and the series may have further members that aren't given here. A pair of members is compared in the methods that have both. The methods disagree on it if two put it in opposite orders, each by more than any stated margin, and it's otherwise too close to tell if one is within that margin. Signs are counted likewise. A percentage is null where the mean size is within the margin. Agreement between methods doesn't show that they're right.", "quantities": [{"quantity": "adsorption energy, in eV", "methods_and_checks": ["Plane-wave PAW DFT, with one adsorbate in a periodic slab's cell. A learned potential proposed the poses, r²SCAN+rVV10 relaxed the best, and the other functionals took its lowest structure, which they relaxed again on metals and left as it was elsewhere, so another form may be lower in them. Each value is for the lowest structure found in which the adsorbate stays whole, counted from the clean slab and the free adsorbate, and is negative for binding. A member that reacted in every start, or in effect in its lowest structure, is missing. Reactions weren't searched for and no barrier was calculated, so a member with no remark on a lower product may be only metastable too. Members can also differ in their cell, as each one's coverage shows, and unlike surfaces in their slab's thickness and in how fully they're ended. The methods beyond DFT are single points on r²SCAN+rVV10's structures. The RPA takes the whole slab and PBEsol's orbitals, and rSE adds renormalised single excitations. A CCSD(T)-corrected value is RPA+rSE's on the slab, or failing that r²SCAN+rVV10's, plus CCSD(T)'s difference from it on a capped cluster."], "members": [{"member": "diamond(100)-(2×1), with one H on each dimer atom", "note": "1.0 per nm²; no bond to the surface; in r²SCAN+rVV10 its class is unchecked against measurements; in CCSD(T) its class is unchecked against measurements", "CCSD(T)-corrected": -0.14, "RPA+rSE": -0.15, "RPA": -0.1, "r²SCAN+rVV10": -0.17, "rev-vdW-DF2": -0.14, "RPBE-D3": -0.18, "HSE06-D3": -0.17, "ωB97M-V": -0.17}, {"member": "Si(100)-(2×1), with one H on each dimer atom", "note": "0.8 per nm²; no bond to the surface; in r²SCAN+rVV10 its class is unchecked against measurements; in CCSD(T) its class is unchecked against measurements", "CCSD(T)-corrected": -0.17, "RPA+rSE": -0.17, "RPA": -0.11, "r²SCAN+rVV10": -0.17, "rev-vdW-DF2": -0.17, "RPBE-D3": -0.16, "HSE06-D3": -0.22, "ωB97M-V": -0.19}, {"member": "Si₀.₅Ge₀.₅(100)-(2×1), with one H on each dimer atom", "note": "0.8 per nm²; no bond to the surface; in r²SCAN+rVV10 its class is unchecked against measurements; in RPA+rSE its class is unchecked against measurements", "RPA+rSE": -0.2, "RPA": -0.14, "r²SCAN+rVV10": -0.2, "rev-vdW-DF2": -0.19, "RPBE-D3": -0.19, "HSE06-D3": -0.25, "ωB97M-V": -0.22}, {"member": "Ge(100)-(2×1), with one H on each dimer atom", "note": "0.8 per nm²; no bond to the surface; in r²SCAN+rVV10 its class is unchecked against measurements; in RPA+rSE its class is unchecked against measurements", "RPA+rSE": -0.2, "RPA": -0.14, "r²SCAN+rVV10": -0.2, "rev-vdW-DF2": -0.18, "RPBE-D3": -0.19, "HSE06-D3": -0.25, "ωB97M-V": -0.22}], "agreement": {"margin": 0.05, "all methods": {"on_each_member's_sign": {"agree": 4, "disagree": 0}, "on_each_pair's_order": {"agree": 0, "disagree": 0, "too_close_to_tell": 6}}, "RPA against RPA+rSE": {"on_each_member's_sign": {"agree": 4, "disagree": 0}, "on_each_pair's_order": {"agree": 0, "disagree": 0, "too_close_to_tell": 6}, "mean_difference": 0.0575, "mean_absolute_difference_as_percent_of_the_mean_size": 31.9, "mean_absolute_difference_in_changes_between_members_as_percent_of_their_mean_size": null}, "r²SCAN+rVV10 against RPA+rSE": {"on_each_member's_sign": {"agree": 4, "disagree": 0}, "on_each_pair's_order": {"agree": 0, "disagree": 0, "too_close_to_tell": 6}, "mean_difference": -0.005, "mean_absolute_difference_as_percent_of_the_mean_size": 2.8, "mean_absolute_difference_in_changes_between_members_as_percent_of_their_mean_size": null}, "rev-vdW-DF2 against RPA+rSE": {"on_each_member's_sign": {"agree": 4, "disagree": 0}, "on_each_pair's_order": {"agree": 0, "disagree": 0, "too_close_to_tell": 6}, "mean_difference": 0.01, "mean_absolute_difference_as_percent_of_the_mean_size": 5.6, "mean_absolute_difference_in_changes_between_members_as_percent_of_their_mean_size": null}, "RPBE-D3 against RPA+rSE": {"on_each_member's_sign": {"agree": 4, "disagree": 0}, "on_each_pair's_order": {"agree": 0, "disagree": 0, "too_close_to_tell": 6}, "mean_difference": 0.0, "mean_absolute_difference_as_percent_of_the_mean_size": 8.3, "mean_absolute_difference_in_changes_between_members_as_percent_of_their_mean_size": null}, "HSE06-D3 against RPA+rSE": {"on_each_member's_sign": {"agree": 4, "disagree": 0}, "on_each_pair's_order": {"agree": 0, "disagree": 0, "too_close_to_tell": 6}, "mean_difference": -0.0425, "mean_absolute_difference_as_percent_of_the_mean_size": 23.6, "mean_absolute_difference_in_changes_between_members_as_percent_of_their_mean_size": null}, "ωB97M-V against RPA+rSE": {"on_each_member's_sign": {"agree": 4, "disagree": 0}, "on_each_pair's_order": {"agree": 0, "disagree": 0, "too_close_to_tell": 6}, "mean_difference": -0.02, "mean_absolute_difference_as_percent_of_the_mean_size": 11.1, "mean_absolute_difference_in_changes_between_members_as_percent_of_their_mean_size": null}, "CCSD(T)-corrected against RPA+rSE": {"on_each_member's_sign": {"agree": 2, "disagree": 0}, "on_each_pair's_order": {"agree": 0, "disagree": 0, "too_close_to_tell": 1}, "mean_difference": 0.005, "mean_absolute_difference_as_percent_of_the_mean_size": 3.1, "mean_absolute_difference_in_changes_between_members_as_percent_of_their_mean_size": null}}}]}